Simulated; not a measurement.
{"series": "NH₂ replaced by F, on β-Si₃N₄(10-10) with 4.5 NH₂ and 4.5 NH per nm²", "what_changes": "the coverage", "about": "These values are gathered from the members' own records, and the series may have further members that aren't given here. A pair of members is compared in the methods that have both. The methods disagree on it if two put it in opposite orders, each by more than any stated margin, and it's otherwise too close to tell if one is within that margin. Signs are counted likewise. A percentage is null where the mean size is within the margin. Agreement between methods doesn't show that they're right.", "quantities": [{"quantity": "the mean energy of NH₂(surface) + HF(g) → F(surface) + NH₃(g), in eV", "methods_and_checks": ["r²SCAN+rVV10, on the lowest structures that a search on learned potentials and DFT's relaxations found. A mean or a change counts from the starting surface. RPBE, rev-vdW-DF2 and HSE06 are single points on the r²SCAN+rVV10 structures and lattice, and of those only rev-vdW-DF2 has dispersion. The cell keeps the untreated lattice, so a modified layer can be strained. Energies have no zero-point, thermal or spin–orbit terms, and none is a barrier. These values haven't been checked against measurements."], "members": [{"member": "0.8 per nm², or 1/6 for each (1×1) cell of the unreconstructed face", "note": "The added atoms lie on the surface, and break none of its back bonds.", "r²SCAN+rVV10": -1.16, "RPBE": -1.2, "rev-vdW-DF2": -1.06, "HSE06": -1.15}, {"member": "1.5 per nm², or 1/3 for each (1×1) cell of the unreconstructed face", "note": "The added atoms lie on the surface, and break none of its back bonds.", "r²SCAN+rVV10": -1.15, "RPBE": -1.2, "rev-vdW-DF2": -1.06, "HSE06": -1.15}, {"member": "3.0 per nm², or 2/3 for each (1×1) cell of the unreconstructed face", "note": "The added atoms lie on the surface, and break none of its back bonds.", "r²SCAN+rVV10": -1.09, "RPBE": -1.14, "rev-vdW-DF2": -1.0, "HSE06": -1.09}, {"member": "4.5 per nm², or 1 for each (1×1) cell of the unreconstructed face", "note": "The added atoms lie on the surface, and break none of its back bonds.", "r²SCAN+rVV10": -1.03, "RPBE": -1.09, "rev-vdW-DF2": -0.95, "HSE06": -1.03}], "agreement": {"margin": 0.03, "all methods": {"on_each_member's_sign": {"agree": 4, "disagree": 0}, "on_each_pair's_order": {"agree": 5, "disagree": 0, "too_close_to_tell": 1}}, "RPBE against r²SCAN+rVV10": {"on_each_member's_sign": {"agree": 4, "disagree": 0}, "on_each_pair's_order": {"agree": 5, "disagree": 0, "too_close_to_tell": 1}, "mean_difference": -0.05, "mean_absolute_difference_as_percent_of_the_mean_size": 4.5, "mean_absolute_difference_in_changes_between_members_as_percent_of_their_mean_size": 13.3}, "rev-vdW-DF2 against r²SCAN+rVV10": {"on_each_member's_sign": {"agree": 4, "disagree": 0}, "on_each_pair's_order": {"agree": 5, "disagree": 0, "too_close_to_tell": 1}, "mean_difference": 0.09, "mean_absolute_difference_as_percent_of_the_mean_size": 8.1, "mean_absolute_difference_in_changes_between_members_as_percent_of_their_mean_size": 13.3}, "HSE06 against r²SCAN+rVV10": {"on_each_member's_sign": {"agree": 4, "disagree": 0}, "on_each_pair's_order": {"agree": 5, "disagree": 0, "too_close_to_tell": 1}, "mean_difference": 0.0025, "mean_absolute_difference_as_percent_of_the_mean_size": 0.2, "mean_absolute_difference_in_changes_between_members_as_percent_of_their_mean_size": 6.7}}}, {"quantity": "the rise of the vacuum level over the slab's inside, in eV", "methods_and_checks": ["r²SCAN+rVV10, on the lowest structures that a search on learned potentials and DFT's relaxations found. A mean or a change counts from the starting surface. RPBE, rev-vdW-DF2 and HSE06 are single points on the r²SCAN+rVV10 structures and lattice, and of those only rev-vdW-DF2 has dispersion. The cell keeps the untreated lattice, so a modified layer can be strained. Energies have no zero-point, thermal or spin–orbit terms, and none is a barrier. These values haven't been checked against measurements."], "members": [{"member": "0.8 per nm², or 1/6 for each (1×1) cell of the unreconstructed face", "r²SCAN+rVV10": 0.21, "RPBE": 0.21, "rev-vdW-DF2": 0.21, "HSE06": 0.23}, {"member": "1.5 per nm², or 1/3 for each (1×1) cell of the unreconstructed face", "r²SCAN+rVV10": 0.4, "RPBE": 0.39, "rev-vdW-DF2": 0.38, "HSE06": 0.42}, {"member": "3.0 per nm², or 2/3 for each (1×1) cell of the unreconstructed face", "r²SCAN+rVV10": 0.96, "RPBE": 0.93, "rev-vdW-DF2": 0.93, "HSE06": 1.0}, {"member": "4.5 per nm², or 1 for each (1×1) cell of the unreconstructed face", "r²SCAN+rVV10": 1.79, "RPBE": 1.73, "rev-vdW-DF2": 1.74, "HSE06": 1.85}], "agreement": {"margin": 0.03, "all methods": {"on_each_member's_sign": {"agree": 4, "disagree": 0}, "on_each_pair's_order": {"agree": 6, "disagree": 0}}, "RPBE against r²SCAN+rVV10": {"on_each_member's_sign": {"agree": 4, "disagree": 0}, "on_each_pair's_order": {"agree": 6, "disagree": 0}, "mean_difference": -0.025, "mean_absolute_difference_as_percent_of_the_mean_size": 3.0, "mean_absolute_difference_in_changes_between_members_as_percent_of_their_mean_size": 3.8}, "rev-vdW-DF2 against r²SCAN+rVV10": {"on_each_member's_sign": {"agree": 4, "disagree": 0}, "on_each_pair's_order": {"agree": 6, "disagree": 0}, "mean_difference": -0.025, "mean_absolute_difference_as_percent_of_the_mean_size": 3.0, "mean_absolute_difference_in_changes_between_members_as_percent_of_their_mean_size": 3.0}, "HSE06 against r²SCAN+rVV10": {"on_each_member's_sign": {"agree": 4, "disagree": 0}, "on_each_pair's_order": {"agree": 6, "disagree": 0}, "mean_difference": 0.035, "mean_absolute_difference_as_percent_of_the_mean_size": 4.2, "mean_absolute_difference_in_changes_between_members_as_percent_of_their_mean_size": 2.6}}}]}